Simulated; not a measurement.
{"formula": "K3(B12H12)Cl", "space_group": "R-3m", "property": "Bader charges", "method": {"name": "r²SCAN, with Bader's analysis of the density", "program": "our DFT code", "known_error": "In our tests on over 100 crystals, our DFT code's and VASP's mean charges of an element differed by 0.01 e in the median, and by about 0.3 e at most, in perchlorates, where our DFT code's match a calculation with all the electrons."}, "notes": ["A Bader charge is not an oxidation state: in a salt it's usually smaller, and in an alloy it also counts how the atoms share the space.", "Our own script averages the atoms' charges, and gives any maximum of the density on a bond between two like atoms of a non-metal or metalloid to those atoms.", "The remaining notes are on the crystal's structure and ground state.", "The gap in r²SCAN is typically 20 to 30% too narrow, by our tests."], "values": {"mean_charges_e": {"K": 0.89, "B": 0.5, "H": -0.65, "Cl": -0.86}, "mean_basin_volumes_Å3": {"K": 22.0, "B": 6.6, "H": 10.5, "Cl": 38.7}}, "structure": {"cell": {"a": 9.868, "c": 11.029}, "sites": [["K", "9d", 0.5, 0, 0.5], ["B", "18h", 0.0597, 0.9403, 0.3786], ["B", "18h", 0.097, 0.903, 0.5291], ["H", "18h", 0.1014, 0.8986, 0.2922], ["H", "18h", 0.1655, 0.8345, 0.552], ["Cl", "3a", 0, 0, 0]], "relaxed_in": "r²SCAN", "starting_structure": "a guess, made by putting other elements into a known structure and scaling its cell"}, "ground_state": {"method": "r²SCAN", "program": "our DFT code", "energy_above_hull_meV_per_atom": 7, "magnetic_order": "none"}, "run_times": {"this_property": ["Our DFT code, r²SCAN single point with Bader charges (28 atoms, 128 k-points): 60 s on 4 vCPUs (Intel Xeon)."]}}